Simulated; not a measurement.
{"film": "amorphous Ga–Sn oxide (Ga:Sn = 1:1)", "defect": "an oxygen vacancy", "series": "Oxygen vacancies in amorphous Ga–Sn oxide (Ga:Sn = 1:1), from site to site", "method": "Plane-wave PAW DFT in our DFT code, at the one k-point (¼, ¼, ¼) and at the film's own fixed lattice. r²SCAN found the structures, with the middle of a smooth cutoff at 330 eV in the searches and then at 540 eV. HSE06, DD-PBE0 and HISS are single points at those structures, at 510 eV. DD-PBE0 has 1/ε∞ = 0.279 of exact exchange, by the film's calculated ε∞, and HISS is a double range-separated hybrid. An even number of electrons was relaxed without spin, and then tested for a lower magnetic state in r²SCAN, but in the hybrids only at saddles with a narrow gap. \"HSE06, relaxed\" is no single point, but has each structure converged again in HSE06. At each charge DFT relaxed starting structures about the site, and for a full shell that stayed there a learned potential proposed more. The lowest form at the site was taken, which needn't be the lowest in the cell. Where hops were searched, it then settled, step by step, into any lower minimum that it reaches with its electrons kept, either over less than 0.2 eV or, if that minimum is no hop away, by a way no higher than its lowest hop. Values are for the settled form unless they say otherwise. A vacancy lies at that O site of the perfect film which is left over when all O are matched to those by the least movement, so it can move while trapped electrons stay on some of the same metals. An ionised one often settles at another site, and its main level then includes that move. Annealing, which wasn't done, would let an ionised one find lower sites and the glass close up further about it, and so raise its levels. Where no other start held two electrons, some moved metals or an O by 1 to 3 Å to make room for them, and how fast such a form arises is unknown. A hop moves an O or H by over 1.5 Å to another site, or changes what an H is bonded to. It keeps any trapped electrons at every minimum and saddle on its way, and in r²SCAN has a barrier back of at least 0.15 eV. Its barrier is r²SCAN's highest saddle over the start, with no zero-point energy or correction for images. Where it has several, those within 0.1 eV of that one were tested too, and some lower ones, as where its prefactor is large. Its rate adds the waiting time over any of them that lengthens the wait by a quarter or more in some method. An untested one may still be the slowest. A rate is along that one way, and counts no time in any minimum but the start. A hop's end may fall further. A single hop may be undone, so these aren't the activation energies of diffusion. Climbing-image nudged elastic bands (NEBs) ran towards the likeliest neighbouring minima. A saddle was sought at each hump, and any that converged was relaxed down both sides, until saddles, or NEBs with no hump, joined the two ends, or a few rounds had run. The lowest hops found are given, with each sort of end in turn. Rates are from harmonic transition-state theory with quantum modes and no thermal expansion, times Skodje and Truhlar's tunnelling factor for a parabolic barrier. A prefactor is one saddle's rate divided by exp(−barrier/kT), so it includes the zero-point energy, which the barrier leaves out. Every method's rate has r²SCAN's prefactor, in which any other mode within 15 cm⁻¹ of zero counts as 15. The modes are the whole cell's, at the lower cutoff. Structures and charges are r²SCAN's. A metal counts as bonded to O and to H within 2.35 and 2.2 Å for Ga and 2.6 and 2.35 Å for Sn. A bond to O is broken or made if it passes that by 0.15 Å on both sides. Coordinates are in Å from the O, the vacant site, the H or the middle of two H.", "film's_making": "The film is modelled by 6 cubic and periodic cells of 154 atoms, with no surface and no hydrogen of their own. They're fully oxidised (Ga at +3, Sn at +4), so no cation dopes them, and they have no carriers. A learned potential cooled each from a melt, at 30 K/ps from 1,900 to 700 K, at no pressure. Its cations began mixed at random, and cells so small can't show whether they would separate. r²SCAN relaxed the cells to zero pressure, though a cube keeps a shear stress, mostly of 1 to 2 GPa, and aged them: it put a vacancy (neutral, and +2) or a proton at each O, or a hydride beside each metal atom, relaxed, undid that and relaxed again, and kept forms that were over 0.04 eV lower with no O–O or metal–metal bond. A wider search can still find lower ones. A sputtered or ALD film isn't made so, and its structure may differ.", "known_errors": "A random sample of defects was repeated, across some tens of amorphous oxides of In or Sn with various other cations. At the same structures, 55 r²SCAN barriers differed in VASP by 0.04 eV (root mean square; 5% of their mean). Against the RPA at the same structures, 227 barriers differed by 14% of their mean in r²SCAN, 8% in HSE06, 7% in DD-PBE0 and 18% in HISS (root mean squares). On average r²SCAN's were 7% lower, and HISS's 7% higher. The following tests are of the same methods in amorphous In–Ga–Zn oxides, and not in this film. At 34 sites r²SCAN's search was repeated with twice the effort and another seed. Of their 50 lowest barriers, 37 stayed within 0.05 eV. The rest moved by a median of 24%, and three several-fold, mostly as the defect began in another form. At the full cutoff and with opposite finite differences, 12 hops' r²SCAN prefactors moved by 0.08 of a decade (root mean square; 20%), but the harmonic approximation itself wasn't tested. Converged again in cells eight times as large, in r²SCAN at the lower cutoff, 61 barriers moved by 0.10 eV (root mean square; 12% of their mean), and most where the defect rearranges the film widely. Nine more had saddles whose filled level lay over r²SCAN's conduction edge or within 0.3 eV of it, and at least four of those ionised. Even with their electrons kept at the defect, the nine fell by 25% on average (17% in HSE06 at those structures), and two by over 75%. ", "lab_check": "Nothing that this method gives for defects in this film has been checked against measurements. Against six measured amorphous oxides with Sn or Mg, HSE06's gaps were on average 31% too narrow, and HISS's and DD-PBE0's 12 and 15% off (root mean squares). What follows is of the same method in oxides of In, Ga and Zn alone. We found no measured barrier or rate that is known to be this defect's, so these values are unchecked. Models of films' anneals and transistors' drift that were built on like calculations have missed their tests against measurements.", "cell": {"atoms": "Ga28 Sn28 O98", "side_Å": 12.46, "film's_density_g/cm³": 5.95}, "site": "cell 2, site 148 (GaSn2), an O that was chosen at random, apart from its cell's others", "charges": [{"charge": "+2", "start": {"vacant_O_site_in_the_perfect_film,_which_isn't_the_chosen_one": {"its_metals_(and_how_many_O_each_has)": "Ga at 1.79 Å (4 O), Ga at 1.88 Å (4 O), Sn at 2.14 Å (6 O)", "Bader_charge_e": -1.28, "electron's_potential_energy_over_the_mean_at_O_eV": -0.31}}, "search": "38 relaxations at neighbouring places, 76 NEBs and 81 saddles", "hops": [{"hop": "the vacancy moves", "saddles_on_the_way": 2, "at_the_highest": "a rearrangement on the way", "film's_change": {"furthest_move": "O by 2.39 Å", "move_over_0.5_Å": "7 O, 1 Ga and 3 Sn", "bonds_broken": "3 Ga–O and 3 Sn–O", "bonds_made": "5 Ga–O and 1 Sn–O"}, "saddle": {"its_unstable_mode_moves_most": "O", "moving_O's_metals": "Ga at 1.89 Å (4 O), Sn at 2.12 Å (6 O), Ga at 2.30 Å (5 O)", "atoms_within_3.5_Å_of_the_moving_O_xyz": "O 0.00 0.00 0.00; Ga -1.74 0.45 -0.59; Sn 1.26 1.66 -0.35; Ga 0.43 0.08 2.26; O 0.50 1.74 1.59; O -1.63 -0.64 -2.04; O -0.30 2.09 -2.06; Sn 0.05 -1.51 -2.61; O 1.17 -2.64 -1.15; O -2.31 2.20 -0.34; O 3.04 1.43 0.44; O 0.35 -1.62 2.96", "imaginary_wavenumber_cm⁻¹": 93}, "end": {"metals_about_the_emptied_site": "GaSn2"}, "end_over_the_start_eV": {"r²SCAN": 0.35, "HSE06": 0.11, "DD-PBE0": 0.07, "HISS": -0.08, "HSE06, relaxed": 0.09}, "barrier_eV": {"r²SCAN": 0.82, "HSE06": 0.79, "DD-PBE0": 0.8, "HISS": 0.87, "HSE06, relaxed": 0.78}, "barrier's_range_across_methods": {"eV": 0.1, "percent_of_their_mean": 12}, "zero-point_change_eV": -0.01, "rates": {"100 °C": {"prefactor_THz": 10.0, "log10_of_the_rate_per_second": {"r²SCAN": 1.9, "HSE06": 2.4, "DD-PBE0": 2.2, "HISS": 1.3, "HSE06, relaxed": 2.5}, "range_in_decades": 1.3}, "250 °C": {"prefactor_THz": 10.0, "log10_of_the_rate_per_second": {"r²SCAN": 5.1, "HSE06": 5.4, "DD-PBE0": 5.3, "HISS": 4.6, "HSE06, relaxed": 5.5}, "range_in_decades": 0.9}, "400 °C": {"prefactor_THz": 10.0, "log10_of_the_rate_per_second": {"r²SCAN": 6.9, "HSE06": 7.1, "DD-PBE0": 7.0, "HISS": 6.5, "HSE06, relaxed": 7.2}, "range_in_decades": 0.7}}}, {"hop": "the vacancy moves", "saddles_on_the_way": 1, "film's_change": {"furthest_move": "O by 1.62 Å", "move_over_0.5_Å": "3 O and 2 Ga", "bonds_broken": "1 Ga–O and 2 Sn–O", "bonds_made": "3 Ga–O"}, "saddle": {"its_unstable_mode_moves_most": "Ga", "moving_O's_metals": "Ga at 1.74 Å (3 O), Sn at 2.18 Å (6 O)", "atoms_within_3.5_Å_of_the_moving_O_xyz": "O 0.00 0.00 0.00; Ga -1.21 1.25 0.09; Sn 1.21 -0.62 -1.70; Ga 0.89 0.59 2.51; O 2.39 0.83 -1.05; O 2.18 -1.91 -0.33; O 1.20 2.12 1.65; O 0.26 -2.38 -2.01; O -3.00 1.03 -0.11; O -1.39 3.01 0.25; O 0.75 2.98 -1.48; Sn 2.40 2.54 -0.06", "imaginary_wavenumber_cm⁻¹": 115}, "end": {"metals_about_the_emptied_site": "GaSn"}, "end_over_the_start_eV": {"r²SCAN": 0.44, "HSE06": 0.3, "DD-PBE0": 0.29, "HISS": 0.21, "HSE06, relaxed": 0.3}, "barrier_eV": {"r²SCAN": 1.2, "HSE06": 1.21, "DD-PBE0": 1.23, "HISS": 1.3, "HSE06, relaxed": 1.21}, "barrier's_range_across_methods": {"eV": 0.1, "percent_of_their_mean": 8}, "zero-point_change_eV": -0.02, "rates": {"100 °C": {"prefactor_THz": 6.7, "log10_of_the_rate_per_second": {"r²SCAN": -3.4, "HSE06": -3.5, "DD-PBE0": -3.8, "HISS": -4.7, "HSE06, relaxed": -3.5}, "range_in_decades": 1.4}, "250 °C": {"prefactor_THz": 6.7, "log10_of_the_rate_per_second": {"r²SCAN": 1.3, "HSE06": 1.2, "DD-PBE0": 1.0, "HISS": 0.3, "HSE06, relaxed": 1.2}, "range_in_decades": 1.0}, "400 °C": {"prefactor_THz": 6.7, "log10_of_the_rate_per_second": {"r²SCAN": 3.9, "HSE06": 3.8, "DD-PBE0": 3.6, "HISS": 3.1, "HSE06, relaxed": 3.8}, "range_in_decades": 0.8}}}, {"hop": "the vacancy moves", "saddles_on_the_way": 1, "film's_change": {"furthest_move": "O by 2.08 Å", "move_over_0.5_Å": "5 O and 3 Ga", "bonds_broken": "3 Sn–O", "bonds_made": "3 Ga–O and 2 Sn–O"}, "saddle": {"its_unstable_mode_moves_most": "O", "moving_O's_metals": "Ga at 1.76 Å (4 O), Ga at 1.83 Å (4 O)", "atoms_within_3.5_Å_of_the_moving_O_xyz": "O 0.00 0.00 0.00; Ga -0.70 -0.89 -1.35; Ga 0.63 1.37 1.03; O -0.35 0.83 2.50; O 0.99 2.40 -0.58; O -0.48 -2.56 -0.58; O -0.65 0.34 -2.71; O -0.47 -2.00 1.99; Sn -0.62 2.30 -1.83; Sn 1.08 -2.72 0.91; O 2.45 1.16 1.54; O -2.66 -0.81 -1.57; O -1.24 2.81 1.27; Sn -2.14 -2.53 0.75", "imaginary_wavenumber_cm⁻¹": 162}, "end": {"metals_about_the_emptied_site": "Ga2Sn"}, "end_over_the_start_eV": {"r²SCAN": 0.82, "HSE06": 0.79, "DD-PBE0": 0.81, "HISS": 0.89, "HSE06, relaxed": 0.78}, "barrier_eV": {"r²SCAN": 1.8, "HSE06": 1.8, "DD-PBE0": 1.83, "HISS": 1.92, "HSE06, relaxed": 1.78}, "barrier's_range_across_methods": {"eV": 0.14, "percent_of_their_mean": 8}, "zero-point_change_eV": -0.02, "rates": {"100 °C": {"prefactor_THz": 34.0, "log10_of_the_rate_per_second": {"r²SCAN": -10.8, "HSE06": -10.8, "DD-PBE0": -11.1, "HISS": -12.4, "HSE06, relaxed": -10.5}, "range_in_decades": 1.9}, "250 °C": {"prefactor_THz": 34.0, "log10_of_the_rate_per_second": {"r²SCAN": -3.8, "HSE06": -3.8, "DD-PBE0": -4.1, "HISS": -5.0, "HSE06, relaxed": -3.6}, "range_in_decades": 1.4}, "400 °C": {"prefactor_THz": 34.0, "log10_of_the_rate_per_second": {"r²SCAN": 0.0, "HSE06": 0.1, "DD-PBE0": -0.1, "HISS": -0.8, "HSE06, relaxed": 0.2}, "range_in_decades": 1.1}}}], "notes": ["The search ended while the defect was still finding lower forms, so few of this one's hops were tried."]}, {"charge": "0", "start": {"vacant_O_site_in_the_perfect_film": {"its_metals_(and_how_many_O_each_has)": "Ga at 1.94 Å (4 O), Sn at 2.02 Å (6 O), Sn at 2.05 Å (6 O)", "Bader_charge_e": -1.29, "electron's_potential_energy_over_the_mean_at_O_eV": -0.5}, "trapped_electrons": {"of_the_highest_filled_level": "Sn with 5 O has 18% (and gains 0.64 e), Sn with 5 O has 14% (and gains 0.51 e)", "closest_of_those_metals": "Sn–Sn at 2.83 Å, against 3.37 in the perfect film"}}, "search": "15 relaxations at neighbouring places, 27 NEBs and 34 saddles", "ionising": "It can give electrons to the conduction band. In r²SCAN the lowest such way found has its top 1.90 eV over the start. That is only an upper bound, and has no rate, since the band lies well over its true edge at this k-point. That way is lower than any hop that was found at this charge, so in r²SCAN it would probably ionise first.", "hops": [{"hop": "the vacancy moves", "saddles_on_the_way": 1, "film's_change": {"furthest_move": "O by 1.74 Å", "move_over_0.5_Å": "4 O and 1 Ga", "bonds_broken": "1 Ga–O and 3 Sn–O", "bonds_made": "3 Ga–O and 2 Sn–O"}, "saddle": {"its_unstable_mode_moves_most": "O", "moving_O's_metals": "Ga at 1.84 Å (4 O), Ga at 1.94 Å (3 O), Sn at 2.12 Å (5 O)", "atoms_within_3.5_Å_of_the_moving_O_xyz": "O 0.00 0.00 0.00; Ga -0.61 0.06 -1.73; Ga 1.91 -0.18 0.27; Sn -1.13 1.06 1.44; O 1.80 1.22 1.51; O -0.76 -2.33 1.13; O -0.87 1.88 -1.98; O -0.31 2.81 0.64; O 2.00 -1.58 1.51; Sn 0.25 -1.58 2.63; O -2.62 1.80 0.22; O -2.44 -0.13 -2.14; O -0.04 -0.97 -3.11", "imaginary_wavenumber_cm⁻¹": 126}, "end": {"trapped_electrons": {"of_the_highest_filled_level": "Ga with 3 O has 17% (and gains 0.70 e), Sn with 4 O has 8% (and gains 0.54 e)", "closest_of_those_metals": "Ga–Sn at 2.68 Å, against 3.70 in the perfect film"}, "metals_about_the_emptied_site": "GaSn2"}, "end_over_the_start_eV": {"r²SCAN": 1.71, "HSE06": 1.8, "DD-PBE0": 1.8, "HISS": 1.85, "HSE06, relaxed": 1.8}, "barrier_eV": {"r²SCAN": 1.93, "HSE06": 2.22, "DD-PBE0": 2.28, "HISS": 2.5, "HSE06, relaxed": 2.24}, "barrier's_range_across_methods": {"eV": 0.56, "percent_of_their_mean": 25}, "zero-point_change_eV": -0.04, "rates": {"100 °C": {"prefactor_THz": 14.0, "log10_of_the_rate_per_second": {"r²SCAN": -13.0, "HSE06": -16.9, "DD-PBE0": -17.7, "HISS": -20.6, "HSE06, relaxed": -17.1}, "range_in_decades": 7.6}, "250 °C": {"prefactor_THz": 12.0, "log10_of_the_rate_per_second": {"r²SCAN": -5.5, "HSE06": -8.4, "DD-PBE0": -8.9, "HISS": -11.0, "HSE06, relaxed": -8.5}, "range_in_decades": 5.4}, "400 °C": {"prefactor_THz": 11.0, "log10_of_the_rate_per_second": {"r²SCAN": -1.4, "HSE06": -3.6, "DD-PBE0": -4.0, "HISS": -5.6, "HSE06, relaxed": -3.7}, "range_in_decades": 4.2}}, "notes": ["At the saddle, in r²SCAN, HSE06, DD-PBE0, HISS and relaxed HSE06, two electrons are unpaired, though the structure was found without spin."]}], "notes": ["The search went on past any minimum in which its electrons stayed on the same two metals, or in the same lone pair of a Sn, Sb or Ge, and counted that as its own site."]}], "note_on_the_runs": "A run of rough relaxations has up to four, with the time of all and the steps of the longest.", "run_times": ["rough r²SCAN relaxations of a search, in our DFT code, 23 runs (153 atoms): 96 to 768 s each on 4 vCPUs (AMD EPYC, Intel Xeon).", "rough r²SCAN bands, with their saddles and descents, in our DFT code, 103 runs (153 atoms): 117 to 5,485 s each on 4 vCPUs (AMD EPYC, Intel Xeon).", "r²SCAN saddle search and single point, in our DFT code, 5 runs (153 atoms): 406 to 754 s each on 8 vCPUs (Intel Xeon).", "single points in HSE06, DD-PBE0, HISS, with the search for lower states, in our DFT code, 8 runs (153 atoms): 34 to 191 s each on one H100.", "HSE06 saddle search and single point, in our DFT code, 4 runs (153 atoms): 29 to 84 s each on one H100.", "r²SCAN relaxation and single point, in our DFT code, 4 runs (153 atoms): 142 to 413 s each on 8 vCPUs (AMD EPYC, Intel Xeon).", "HSE06 relaxation and single point, in our DFT code, 4 runs (153 atoms): 23 to 29 s each on one H100.", "the whole cell's rough r²SCAN force constants, by finite differences, in our DFT code, 6 runs (153 atoms): 131 to 176 s each on one H100."]}